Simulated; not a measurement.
{"material": "R3m InGaZnO₄(11-20) on I4mm Pb₂ZrTiO₆(110) [perovskite (100)]", "family": "junctions of semiconductors and insulators", "design": {"substrate": "Pb2ZrTiO6", "film": "InGaZnO4", "fit": 1}, "method": "One abrupt interface between two stoichiometric slabs in vacuum, at 0 K, with the film strained to the substrate. Indices are on the axes of each space group's standard setting. Each crystal was relaxed beforehand in r²SCAN+rVV10 in VASP. The learned potential PET-MAD ranked its faces and endings, and with D3 chose the arrangement, and but for magnetic metals and some other magnets set the film's thinning and inner displacements and each slab's far face, which DFT holds as they are. r²SCAN+rVV10 in our DFT code (PAW, 480 eV, dipole correction) relaxed up to 6 Å on each side of the interface, and the same atoms of each slab alone, for up to three pairs of endings. The values are those of the pair with the highest work of separation less the cost of its two cuts, which is the potential's less what the bare slabs gain in DFT. Band edges are those of the unstrained bulk crystals in HSE06, plus any spin–orbit shift, lined up by the atoms' potentials in each slab's middle, and followed to the interface along any field there. The spin–orbit shifts of Pb₂ZrTiO₆ are HSE06's own, on that build. They're how far the whole zone's edges move, against the mean potential, when the coupling is turned on. The spin–orbit shifts of InGaZnO₄ are from r²SCAN in VASP.", "check_against_measurements": {"summary": "The valence offsets were compared with published measurements on 103 pairs, whatever face was measured, and the conduction offsets on 40, many of them derived from measured gaps. They were 0.91 and 0.93 eV off (root mean square). Half of the valence offsets were within 0.38 eV, but 19 missed by over 1 eV, and the worst by 3.9 eV. Sorted afterwards, those with a face that is said to be made neutral by a partly filled plane, or with a warning of a field, did no better than predicting no change, and those with a gap of over 6 eV were about 1.2 eV off. The work and the dipole are unchecked. About a fifth of the library was added after this comparison: most of its magnets, ordered alloys and semimetals, every crystal of over 24 atoms, and those with Pr, Nd or a noble gas.", "properties": {"valence offset": {"bar": "missed, with a mean error in a change of 0.92 eV, against a bar of 0.35 and 1.76 for predicting no change", "least_change_taken_as_resolved": "0.95 eV"}, "conduction offset": {"bar": "missed, with a mean error in a change of 0.70 eV, against a bar of 0.35 and 1.42 for predicting no change", "least_change_taken_as_resolved": "0.95 eV"}}}, "known_limit": "Our DFT code often warns that a k-mesh, which is shifted off Γ, lacks the crystal's symmetry. For 107 bulk crystals with that warning, the HSE06 gaps were within 0.1 eV of VASP's. Its effect on the slabs is untested.", "warnings": ["Pb₂ZrTiO₆ is a small ordered cell, which stands for a crystal whose mixed atoms are usually disordered. Its gap and band edges may differ from a random one's by a few tenths of an eV.", "InGaZnO₄ is a small ordered cell, which stands for a crystal whose mixed atoms are usually disordered. Its gap and band edges may differ from a random one's by a few tenths of an eV.", "Nothing tests how far the two crystals would react in time, or whether this interface could be grown. Other faces, endings or oxygen contents can give very different values."], "caution": "Some of these results are doubtful; see the notes after them.", "substrate": {"formula": "Pb2ZrTiO6", "space_group": "I4mm", "lattice_lengths_A": [5.683, 5.683, 8.287], "face": "(110)", "cells_in_the_ending": 1, "outer_planes_before_relaxing": "ZrTiO₄, Pb₂O₂ at 2.0 Å", "on_the_relaxed_bare_face": "each element's outermost atom lies at a depth of 0.0 Å for O, 0.2 Å for Zr, 0.3 Å for Ti and 1.7 Å for Pb", "hse06_gap_eV": 3.11, "r2scan_rvv10_gap_without_spin_orbit_coupling_eV": 2.58, "spin_orbit_coupling_included": true, "bare_ionisation_energy_eV": 5.91, "bare_electron_affinity_eV": 2.8}, "film": {"formula": "InGaZnO4", "space_group": "R3m", "lattice_lengths_A": [3.31, 3.31, 25.721], "face": "(11-20)", "cells_in_the_ending": 1, "outer_planes_before_relaxing": "InGaZnO₄, InGaZnO₄ at 1.7 Å", "on_the_relaxed_bare_face": "each element's outermost atom lies at a depth of 0.0 Å for O, 0.3 Å for In, 0.3 Å for Ga and 0.4 Å for Zn", "note": "The lattice lengths are the unstrained crystal's, and the bare levels the strained film's.", "hse06_gap_eV": 2.99, "r2scan_rvv10_gap_without_spin_orbit_coupling_eV": 1.71, "spin_orbit_coupling_included": true, "bare_ionisation_energy_eV": 7.14, "bare_electron_affinity_eV": 4.15}, "fit": "2 cells of InGaZnO₄(11-20) on 3 of Pb₂ZrTiO₆(110), with [1-100] along [1-11], in 99.9 Å² and 304 atoms; the film is strained by +5.0% and −3.2% in the plane and −1.0% along its normal", "values": {"valence_offset_eV": -0.7, "conduction_offset_eV": -0.83, "work_of_separation_J_per_m2": 1.99, "shortest_distance_across_A": 1.98, "interface_dipole_eV": 0.52, "alignment": "staggered (type II), with the lower conduction edge in InGaZnO₄ and the higher valence edge in Pb₂ZrTiO₆"}, "standard_errors": {}, "definitions": {"valence_offset_eV": "The film's valence edge less the substrate's.", "conduction_offset_eV": "The film's conduction edge less the substrate's.", "work_of_separation_J_per_m2": "The energy to part the interface into two relaxed slabs, with the film still strained.", "shortest_distance_across_A": "The shortest distance between an atom of the substrate and one of the film.", "interface_dipole_eV": "How far joining raises the film's levels against the substrate's, from where a common vacuum level puts them."}, "search": ["the learned potential PET-MAD, with D3's dispersion, relaxed 32 placings of 2 pairs of endings, and has a work of separation of 2.00 J/m² for this one", "Pb₂ZrTiO₆ ends, before relaxing and in one cell of its face, in ZrTiO₄, Pb₂O₂ at 2.0 Å", "InGaZnO₄ ends, before relaxing and in one cell of its face, in InGaZnO₄, InGaZnO₄ at 1.7 Å", "Pb₂ZrTiO₆'s indices are on its ordered cell's axes, and its (110) is the (100) face of its parent perovskite"], "other_endings": ["in the same DFT with Pb₂ZrTiO₆ ending in Pb₂O₂, ZrTiO₄ at 2.1 Å, which ranks 0.41 J/m² behind: valence offset −0.55 eV, conduction offset −0.67 eV, dipole +0.99 eV and work of separation 1.60 J/m², with a bare ionisation energy of 5.60 eV for Pb₂ZrTiO₆ and Ga–O nearest across (its joined cell's furthest atom, of Pb, moved 0.55 Å)"], "bonding": "shortest distance across 1.98 Å (Ga–O, the film's atom first); contacts within 1.17 times their covalent radii and 0.7 Å of both atoms' shortest: Ga–O 2.0 per nm² at 1.98–1.99 Å, O–Ti 4.0 per nm² at 2.01–2.29 Å, Zn–O 2.0 per nm² at 2.06–2.14 Å, O–Zr 4.0 per nm² at 2.11–2.29 Å, In–O 4.0 per nm² at 2.24–2.33 Å", "structure": {"cell_A": [[5.772, 0.0, 0.0], [-0.53, 17.308, 0.0], [0.0, 0.0, 50.4]], "symbols": "O Pb Pb O Zr Ti O O O O O Pb Pb O Zr Ti O O O O O Pb Pb O Zr Ti O O O O O Pb Pb O Zr Ti O O O O O Pb Pb O Zr Ti O O O O O Pb Pb O Zr Ti O O O O O Pb Pb O Zr Ti O O O O O Pb Pb O Zr Ti O O O O O Pb Pb O Zr Ti O O O O O Pb Pb O Zr Ti O O O O O Pb Pb O Zr Ti O O O O O Pb Pb O Zr Ti O O O O O Pb Pb O Zr Ti O O O O O Pb Pb O Zr Ti O O O O O Pb Pb O Zr Ti O O O O Zn In Ga O O O O Zn In Ga O O O O Zn In Ga O O O O Zn In Ga O O O O Zn In Ga O O O O Zn In Ga O O O O Zn In Ga O O O O Zn In Ga O O O O Zn In Ga O O O O Zn In Ga O O O O Zn In Ga O O O O Zn In Ga O O O O Zn In Ga O O O O Zn In Ga O O O O Zn In Ga O O O O Zn In Ga O O O O Zn In Ga O O O O Zn In Ga O O O O Zn In Ga O O O O Zn In Ga O O O O Zn In Ga O O O O Zn In Ga O O O O", "substrate_atoms": 150, "positions_from_the_learned_potential_A": [[4.8, 1.56, 6.99], [4.09, 3.87, 7.09], [1.29, 1.43, 7.02], [1.72, 3.7, 7.12], [4.5, 1.13, 8.99], [1.47, 4.09, 8.95], [3.43, 2.86, 9.04], [-0.03, 5.16, 8.89], [2.82, 5.53, 8.91], [0.63, 2.26, 9.09], [1.74, 3.92, 10.95], [1.43, 1.33, 11.1], [4.18, 4.1, 11.05], [4.72, 1.11, 11.08], [1.51, 4.14, 13.03], [4.49, 1.24, 13.03], [0.11, 5.5, 13.03], [3.18, 2.52, 13.03], [0.28, 2.45, 13.03], [3.16, 5.42, 13.03], [4.69, 1.05, 14.98], [4.25, 4.28, 15.04], [1.45, 1.39, 15.04], [1.72, 3.93, 15.1], [4.48, 1.25, 17.05], [1.52, 4.12, 17.05], [3.08, 2.61, 17.05], [0.2, 5.4, 17.05], [3.07, 5.33, 17.05], [0.36, 2.53, 17.05], [1.72, 3.93, 19.0], [1.45, 1.39, 19.06], [4.25, 4.28, 19.06], [4.69, 1.05, 19.12], [1.57, 4.12, 21.09], [4.45, 1.3, 21.04], [0.04, 5.4, 21.01], [3.15, 2.54, 20.96], [0.27, 2.43, 21.03], [3.1, 5.47, 21.0], [4.58, 1.16, 22.98], [4.62, 4.32, 23.0], [1.39, 1.25, 23.04], [1.52, 4.07, 23.18], [4.36, 1.4, 25.0], [1.57, 4.15, 25.1], [3.1, 2.9, 25.06], [5.53, 4.98, 25.03], [2.55, 5.74, 25.51], [0.53, 2.2, 25.04], [4.63, 7.33, 6.99], [3.92, 9.64, 7.09], [1.12, 7.2, 7.02], [1.54, 9.47, 7.12], [4.32, 6.9, 8.99], [1.29, 9.86, 8.95], [3.26, 8.63, 9.04], [-0.2, 10.93, 8.89], [2.64, 11.3, 8.91], [0.45, 8.03, 9.09], [1.57, 9.69, 10.95], [1.26, 7.1, 11.1], [4.01, 9.87, 11.05], [4.54, 6.88, 11.08], [1.33, 9.91, 13.03], [4.32, 7.01, 13.03], [-0.07, 11.27, 13.03], [3.0, 8.28, 13.03], [0.1, 8.22, 13.03], [2.98, 11.19, 13.03], [4.51, 6.82, 14.98], [4.07, 10.05, 15.04], [1.27, 7.16, 15.04], [1.54, 9.7, 15.1], [4.31, 7.02, 17.05], [1.34, 9.89, 17.05], [2.9, 8.38, 17.05], [0.03, 11.17, 17.05], [2.9, 11.1, 17.05], [0.18, 8.3, 17.05], [1.54, 9.7, 19.0], [1.27, 7.16, 19.06], [4.07, 10.05, 19.06], [4.51, 6.82, 19.12], [1.31, 9.94, 21.05], [4.38, 6.99, 21.11], [-0.09, 11.28, 20.97], [3.01, 8.25, 21.22], [0.09, 8.21, 21.03], [2.97, 11.17, 21.03], [4.51, 6.66, 23.07], [4.1, 9.85, 23.1], [1.63, 7.16, 23.07], [1.42, 9.81, 23.12], [4.38, 6.97, 25.24], [1.31, 9.98, 25.01], [3.02, 8.27, 24.47], [0.12, 11.32, 25.04], [3.15, 10.79, 25.07], [0.36, 8.26, 25.27], [4.45, 13.1, 6.99], [3.74, 15.41, 7.09], [0.94, 12.97, 7.02], [1.36, 15.24, 7.12], [4.14, 12.67, 8.99], [1.12, 15.63, 8.95], [3.08, 14.4, 9.04], [-0.38, 16.7, 8.89], [2.46, 17.07, 8.91], [0.27, 13.8, 9.09], [1.39, 15.46, 10.95], [1.08, 12.87, 11.1], [3.83, 15.64, 11.05], [4.37, 12.65, 11.08], [1.15, 15.67, 13.03], [4.14, 12.78, 13.03], [-0.25, 17.03, 13.03], [2.82, 14.05, 13.03], [-0.08, 13.99, 13.03], [2.8, 16.96, 13.03], [4.34, 12.59, 14.98], [3.89, 15.82, 15.04], [1.09, 12.93, 15.04], [1.36, 15.47, 15.1], [4.13, 12.79, 17.05], [1.17, 15.66, 17.05], [2.73, 14.15, 17.05], [-0.15, 16.94, 17.05], [2.72, 16.87, 17.05], [0.0, 14.07, 17.05], [1.36, 15.47, 19.0], [1.09, 12.93, 19.06], [3.89, 15.82, 19.06], [4.34, 12.59, 19.12], [1.24, 15.6, 21.12], [4.2, 12.76, 21.08], [-0.22, 16.96, 21.25], [2.78, 14.0, 21.03], [-0.13, 14.03, 21.01], [2.8, 16.97, 21.03], [4.2, 12.67, 23.04], [4.18, 15.87, 23.0], [1.5, 12.9, 23.04], [1.36, 15.29, 23.23], [4.25, 12.76, 25.1], [1.12, 15.73, 25.19], [2.38, 13.58, 25.03], [-0.1, 16.92, 24.49], [2.85, 16.87, 25.24], [5.31, 14.49, 25.56], [2.13, 13.21, 43.02], [4.12, 16.36, 43.15], [0.7, 1.65, 43.14], [4.61, 1.38, 43.28], [1.01, 3.45, 43.39], [0.33, 17.1, 43.41], [2.45, 15.06, 43.25], [4.69, 12.92, 41.81], [1.22, 16.01, 41.74], [3.77, 1.75, 41.68], [1.88, 1.72, 41.62], [3.99, 3.74, 41.8], [3.09, 17.1, 41.45], [5.05, 14.93, 41.75], [1.78, 12.91, 40.02], [4.08, 15.9, 40.02], [0.93, 1.71, 40.02], [4.8, 1.84, 40.05], [1.09, 3.74, 40.09], [0.23, 17.05, 40.04], [2.08, 14.87, 40.04], [4.65, 12.93, 38.41], [1.18, 15.97, 38.41], [3.83, 1.72, 38.41], [1.91, 1.73, 38.41], [3.93, 3.7, 38.41], [3.15, 17.06, 38.41], [4.99, 14.89, 38.41], [1.77, 12.93, 36.77], [4.07, 15.97, 36.77], [0.94, 1.72, 36.77], [4.8, 1.73, 36.77], [1.05, 3.7, 36.77], [0.27, 17.06, 36.77], [2.1, 14.89, 36.77], [4.65, 12.93, 35.13], [1.18, 15.97, 35.13], [3.83, 1.72, 35.13], [1.91, 1.73, 35.13], [3.93, 3.7, 35.13], [3.15, 17.06, 35.13], [4.99, 14.89, 35.13], [1.77, 12.93, 33.49], [4.07, 15.97, 33.49], [0.94, 1.72, 33.49], [4.8, 1.73, 33.49], [1.05, 3.7, 33.49], [0.27, 17.06, 33.49], [2.1, 14.89, 33.49], [4.65, 12.93, 31.85], [1.18, 15.97, 31.85], [3.83, 1.72, 31.85], [1.91, 1.73, 31.85], [3.93, 3.7, 31.85], [3.15, 17.06, 31.85], [4.99, 14.89, 31.85], [1.76, 12.91, 30.21], [4.07, 15.96, 30.23], [0.94, 1.72, 30.22], [4.79, 1.77, 30.22], [1.07, 3.7, 30.18], [0.25, 17.08, 30.24], [2.09, 14.88, 30.21], [4.72, 12.96, 28.63], [1.2, 16.07, 28.6], [3.81, 1.69, 28.6], [1.9, 1.66, 28.56], [3.97, 3.7, 28.52], [3.2, 17.04, 28.59], [5.0, 14.9, 28.58], [1.83, 13.09, 26.98], [4.09, 15.93, 26.91], [0.9, 1.66, 26.92], [4.78, 1.64, 27.04], [1.14, 3.65, 26.99], [0.32, 17.01, 26.88], [2.08, 15.03, 26.99], [5.28, 4.55, 43.02], [1.5, 7.71, 43.15], [3.32, 10.3, 43.14], [1.46, 10.04, 43.28], [3.63, 12.11, 43.39], [3.48, 8.44, 43.41], [-0.17, 6.4, 43.25], [2.07, 4.27, 41.81], [4.38, 7.36, 41.74], [0.62, 10.41, 41.68], [4.5, 10.38, 41.62], [0.84, 12.4, 41.8], [0.47, 8.44, 41.45], [2.43, 6.27, 41.75], [4.93, 4.26, 40.02], [1.46, 7.25, 40.02], [3.55, 10.37, 40.02], [1.65, 10.49, 40.05], [3.71, 12.4, 40.09], [3.38, 8.4, 40.04], [5.23, 6.21, 40.04], [2.03, 4.28, 38.41], [4.33, 7.32, 38.41], [0.68, 10.37, 38.41], [4.53, 10.39, 38.41], [0.78, 12.35, 38.41], [0.53, 8.41, 38.41], [2.36, 6.24, 38.41], [4.92, 4.28, 36.77], [1.45, 7.32, 36.77], [3.56, 10.37, 36.77], [1.65, 10.39, 36.77], [3.67, 12.35, 36.77], [3.42, 8.41, 36.77], [5.25, 6.24, 36.77], [2.03, 4.28, 35.13], [4.33, 7.32, 35.13], [0.68, 10.37, 35.13], [4.53, 10.39, 35.13], [0.78, 12.35, 35.13], [0.53, 8.41, 35.13], [2.36, 6.24, 35.13], [4.92, 4.28, 33.49], [1.45, 7.32, 33.49], [3.56, 10.37, 33.49], [1.65, 10.39, 33.49], [3.67, 12.35, 33.49], [3.42, 8.41, 33.49], [5.25, 6.24, 33.49], [2.03, 4.28, 31.85], [4.33, 7.32, 31.85], [0.68, 10.37, 31.85], [4.53, 10.39, 31.85], [0.78, 12.35, 31.85], [0.53, 8.41, 31.85], [2.36, 6.24, 31.85], [4.92, 4.27, 30.23], [1.46, 7.3, 30.24], [3.55, 10.38, 30.22], [1.64, 10.44, 30.2], [3.68, 12.35, 30.2], [3.39, 8.42, 30.26], [5.26, 6.22, 30.25], [2.09, 4.32, 28.6], [4.37, 7.4, 28.66], [0.66, 10.33, 28.56], [4.52, 10.28, 28.57], [0.82, 12.33, 28.46], [0.58, 8.38, 28.62], [2.41, 6.26, 28.59], [5.03, 4.36, 27.03], [1.51, 7.32, 26.95], [3.49, 10.27, 26.96], [1.63, 10.14, 26.99], [3.72, 12.27, 27.08], [3.54, 8.29, 26.9], [5.31, 6.31, 27.11]], "relaxed_positions_A": [[4.8, 1.56, 6.99], [4.09, 3.87, 7.09], [1.29, 1.43, 7.02], [1.72, 3.7, 7.12], [4.5, 1.13, 8.99], [1.47, 4.09, 8.95], [3.43, 2.86, 9.04], [-0.03, 5.16, 8.89], [2.82, 5.53, 8.91], [0.63, 2.26, 9.09], [1.74, 3.92, 10.95], [1.43, 1.33, 11.1], [4.18, 4.1, 11.05], [4.72, 1.11, 11.08], [1.51, 4.14, 13.03], [4.49, 1.24, 13.03], [0.11, 5.5, 13.03], [3.18, 2.52, 13.03], [0.28, 2.45, 13.03], [3.16, 5.42, 13.03], [4.69, 1.05, 14.98], [4.25, 4.28, 15.04], [1.45, 1.39, 15.04], [1.72, 3.93, 15.1], [4.48, 1.25, 17.05], [1.52, 4.12, 17.05], [3.08, 2.61, 17.05], [0.2, 5.4, 17.05], [3.07, 5.33, 17.05], [0.36, 2.53, 17.05], [1.72, 3.93, 19.0], [1.45, 1.39, 19.06], [4.25, 4.28, 19.06], [4.69, 1.05, 19.12], [1.56, 4.13, 21.08], [4.45, 1.29, 21.03], [0.05, 5.41, 21.03], [3.15, 2.53, 20.97], [0.26, 2.44, 21.04], [3.1, 5.47, 21.01], [4.58, 1.16, 22.98], [4.59, 4.31, 22.99], [1.4, 1.26, 23.03], [1.55, 4.07, 23.19], [4.36, 1.4, 24.99], [1.55, 4.15, 25.1], [3.1, 2.9, 25.08], [5.53, 4.98, 25.02], [2.53, 5.74, 25.53], [0.53, 2.21, 25.04], [4.63, 7.33, 6.99], [3.92, 9.64, 7.09], [1.12, 7.2, 7.02], [1.54, 9.47, 7.12], [4.32, 6.9, 8.99], [1.29, 9.86, 8.95], [3.26, 8.63, 9.04], [-0.2, 10.93, 8.89], [2.64, 11.3, 8.91], [0.45, 8.03, 9.09], [1.57, 9.69, 10.95], [1.26, 7.1, 11.1], [4.01, 9.87, 11.05], [4.54, 6.88, 11.08], [1.33, 9.91, 13.03], [4.32, 7.01, 13.03], [-0.07, 11.27, 13.03], [3.0, 8.28, 13.03], [0.1, 8.22, 13.03], [2.98, 11.19, 13.03], [4.51, 6.82, 14.98], [4.07, 10.05, 15.04], [1.27, 7.16, 15.04], [1.54, 9.7, 15.1], [4.31, 7.02, 17.05], [1.34, 9.89, 17.05], [2.9, 8.38, 17.05], [0.03, 11.17, 17.05], [2.9, 11.1, 17.05], [0.18, 8.3, 17.05], [1.54, 9.7, 19.0], [1.27, 7.16, 19.06], [4.07, 10.05, 19.06], [4.51, 6.82, 19.12], [1.31, 9.94, 21.05], [4.38, 6.98, 21.1], [-0.09, 11.29, 20.99], [3.0, 8.25, 21.22], [0.08, 8.21, 21.06], [2.96, 11.17, 21.03], [4.47, 6.65, 23.08], [4.11, 9.87, 23.08], [1.65, 7.15, 23.05], [1.43, 9.84, 23.13], [4.38, 6.98, 25.23], [1.32, 9.97, 25.0], [3.01, 8.27, 24.48], [0.11, 11.31, 25.04], [3.15, 10.79, 25.07], [0.35, 8.26, 25.27], [4.45, 13.1, 6.99], [3.74, 15.41, 7.09], [0.94, 12.97, 7.02], [1.36, 15.24, 7.12], [4.14, 12.67, 8.99], [1.12, 15.63, 8.95], [3.08, 14.4, 9.04], [-0.38, 16.7, 8.89], [2.46, 17.07, 8.91], [0.27, 13.8, 9.09], [1.39, 15.46, 10.95], [1.08, 12.87, 11.1], [3.83, 15.64, 11.05], [4.37, 12.65, 11.08], [1.15, 15.67, 13.03], [4.14, 12.78, 13.03], [-0.25, 17.03, 13.03], [2.82, 14.05, 13.03], [-0.08, 13.99, 13.03], [2.8, 16.96, 13.03], [4.34, 12.59, 14.98], [3.89, 15.82, 15.04], [1.09, 12.93, 15.04], [1.36, 15.47, 15.1], [4.13, 12.79, 17.05], [1.17, 15.66, 17.05], [2.73, 14.15, 17.05], [-0.15, 16.94, 17.05], [2.72, 16.87, 17.05], [0.0, 14.07, 17.05], [1.36, 15.47, 19.0], [1.09, 12.93, 19.06], [3.89, 15.82, 19.06], [4.34, 12.59, 19.12], [1.23, 15.61, 21.11], [4.2, 12.76, 21.08], [-0.23, 16.97, 21.25], [2.78, 14.0, 21.04], [-0.14, 14.04, 21.03], [2.8, 16.96, 21.05], [4.2, 12.66, 23.04], [4.15, 15.86, 23.0], [1.49, 12.89, 23.03], [1.38, 15.31, 23.24], [4.25, 12.76, 25.09], [1.11, 15.73, 25.17], [2.38, 13.56, 25.03], [-0.11, 16.92, 24.49], [2.85, 16.87, 25.25], [5.32, 14.49, 25.56], [2.14, 13.21, 43.02], [4.13, 16.36, 43.15], [0.7, 1.65, 43.14], [4.62, 1.38, 43.28], [1.02, 3.45, 43.39], [0.34, 17.1, 43.41], [2.46, 15.06, 43.25], [4.7, 12.92, 41.8], [1.23, 16.01, 41.74], [3.78, 1.75, 41.68], [1.89, 1.72, 41.62], [4.0, 3.75, 41.79], [3.1, 17.1, 41.45], [5.06, 14.93, 41.75], [1.79, 12.91, 40.02], [4.08, 15.9, 40.02], [0.94, 1.71, 40.02], [4.81, 1.84, 40.05], [1.1, 3.74, 40.09], [0.24, 17.05, 40.04], [2.09, 14.87, 40.04], [4.66, 12.93, 38.41], [1.19, 15.98, 38.41], [3.84, 1.72, 38.41], [1.92, 1.73, 38.41], [3.94, 3.7, 38.41], [3.16, 17.06, 38.41], [4.99, 14.89, 38.41], [1.78, 12.93, 36.77], [4.08, 15.98, 36.77], [0.95, 1.72, 36.77], [4.81, 1.73, 36.77], [1.06, 3.7, 36.77], [0.28, 17.06, 36.77], [2.11, 14.89, 36.77], [4.66, 12.93, 35.13], [1.19, 15.98, 35.13], [3.84, 1.72, 35.13], [1.92, 1.73, 35.13], [3.94, 3.7, 35.13], [3.16, 17.06, 35.13], [4.99, 14.89, 35.13], [1.78, 12.93, 33.49], [4.08, 15.98, 33.49], [0.95, 1.72, 33.49], [4.81, 1.73, 33.49], [1.06, 3.7, 33.49], [0.28, 17.06, 33.49], [2.11, 14.89, 33.49], [4.66, 12.93, 31.85], [1.19, 15.98, 31.85], [3.84, 1.72, 31.85], [1.92, 1.73, 31.85], [3.94, 3.7, 31.85], [3.16, 17.06, 31.85], [4.99, 14.89, 31.85], [1.77, 12.92, 30.19], [4.08, 15.96, 30.22], [0.94, 1.72, 30.21], [4.8, 1.76, 30.22], [1.07, 3.69, 30.19], [0.26, 17.08, 30.24], [2.1, 14.88, 30.22], [4.73, 12.96, 28.63], [1.2, 16.06, 28.59], [3.81, 1.69, 28.6], [1.9, 1.67, 28.56], [3.97, 3.7, 28.53], [3.2, 17.04, 28.6], [5.01, 14.9, 28.58], [1.83, 13.08, 26.96], [4.09, 15.93, 26.9], [0.9, 1.67, 26.92], [4.78, 1.65, 27.04], [1.13, 3.65, 27.0], [0.32, 17.02, 26.89], [2.09, 15.03, 27.0], [5.29, 4.55, 43.02], [1.51, 7.71, 43.15], [3.32, 10.3, 43.14], [1.47, 10.04, 43.28], [3.64, 12.11, 43.39], [3.49, 8.44, 43.41], [-0.16, 6.41, 43.25], [2.07, 4.27, 41.8], [4.38, 7.36, 41.74], [0.63, 10.41, 41.68], [4.51, 10.38, 41.62], [0.85, 12.4, 41.79], [0.47, 8.44, 41.45], [2.44, 6.27, 41.75], [4.94, 4.26, 40.02], [1.46, 7.25, 40.02], [3.56, 10.37, 40.02], [1.65, 10.49, 40.05], [3.72, 12.4, 40.09], [3.39, 8.4, 40.04], [5.24, 6.22, 40.04], [2.04, 4.28, 38.41], [4.34, 7.32, 38.41], [0.69, 10.37, 38.41], [4.54, 10.39, 38.41], [0.79, 12.35, 38.41], [0.54, 8.41, 38.41], [2.37, 6.24, 38.41], [4.93, 4.28, 36.77], [1.46, 7.32, 36.77], [3.57, 10.37, 36.77], [1.66, 10.39, 36.77], [3.68, 12.35, 36.77], [3.43, 8.41, 36.77], [5.26, 6.24, 36.77], [2.04, 4.28, 35.13], [4.34, 7.32, 35.13], [0.69, 10.37, 35.13], [4.54, 10.39, 35.13], [0.79, 12.35, 35.13], [0.54, 8.41, 35.13], [2.37, 6.24, 35.13], [4.93, 4.28, 33.49], [1.46, 7.32, 33.49], [3.57, 10.37, 33.49], [1.66, 10.39, 33.49], [3.68, 12.35, 33.49], [3.43, 8.41, 33.49], [5.26, 6.24, 33.49], [2.04, 4.28, 31.85], [4.34, 7.32, 31.85], [0.69, 10.37, 31.85], [4.54, 10.39, 31.85], [0.79, 12.35, 31.85], [0.54, 8.41, 31.85], [2.37, 6.24, 31.85], [4.93, 4.28, 30.21], [1.46, 7.3, 30.23], [3.56, 10.38, 30.22], [1.64, 10.43, 30.2], [3.69, 12.34, 30.2], [3.4, 8.42, 30.26], [5.27, 6.23, 30.25], [2.09, 4.32, 28.59], [4.38, 7.39, 28.65], [0.67, 10.33, 28.56], [4.53, 10.28, 28.57], [0.83, 12.33, 28.47], [0.59, 8.37, 28.62], [2.42, 6.25, 28.59], [5.01, 4.36, 27.01], [1.51, 7.3, 26.93], [3.51, 10.27, 26.94], [1.64, 10.16, 26.99], [3.73, 12.27, 27.08], [3.55, 8.3, 26.9], [5.31, 6.3, 27.11]], "largest_force_eV_per_A": 0.02}, "notes_on_the_results": {"warnings": ["The comparison with measurements had no search of the whole zone, and took every spin–orbit shift from r²SCAN, so it doesn't test how the edges of Pb₂ZrTiO₆ are found here."]}, "run_times": ["structure search with the learned potential PET-MAD and D3 (304 atoms): 946 s on 16 vCPUs (Intel Xeon).", "r²SCAN+rVV10 potentials and edges of a bulk crystal in our DFT code, 2 runs (7 to 10 atoms): 7 s each on 16 vCPUs (AMD EPYC).", "HSE06 band edges of a bulk crystal in our DFT code, 2 runs (7 to 10 atoms): 10 to 39 s each on 16 vCPUs (AMD EPYC, Intel Xeon).", "r²SCAN+rVV10 relaxation of a slab in our DFT code, 2 runs (304 atoms): 1,154 to 1,192 s each on 60 vCPUs (AMD EPYC, Intel Xeon).", "r²SCAN+rVV10 single point of a slab in our DFT code, 2 runs (304 atoms): 329 to 437 s each on 60 vCPUs (AMD EPYC, Intel Xeon).", "r²SCAN+rVV10 relaxation of a slab in our DFT code, 3 runs (150 to 154 atoms): 276 to 291 s each on 16 vCPUs (AMD EPYC, Intel Xeon).", "r²SCAN+rVV10 single point of a slab in our DFT code, 3 runs (150 to 154 atoms): 129 to 160 s each on 16 vCPUs (AMD EPYC, Intel Xeon).", "HSE06 band edges of Pb₂ZrTiO₆, at listed points and over the zone, in our DFT code (10 atoms): 21 s on 16 vCPUs (AMD EPYC).", "HSE06 band edges of Pb₂ZrTiO₆ over the zone, without and with spin–orbit coupling, each started from r²SCAN, in our DFT code (10 atoms): 351 s on 16 vCPUs (Intel Xeon).", "HSE06 band edges of InGaZnO₄, at listed points and over the zone, in our DFT code (7 atoms): 12 s on 16 vCPUs (AMD EPYC)."]}